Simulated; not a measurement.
{"material": "amorphous Ge₁₉Te₈₁", "family": "chalcogenide glasses", "design": {"Ge": 19, "As": 0, "Sb": 0, "Si": 0, "Ga": 0, "chalcogens": {"Te": 100}}, "nominal_atomic_percent": {"Ge": 19, "Te": 81.0}, "method": "One small cell of this glass, which a learned potential quenched from the melt. r²SCAN-D3 in the DFT code relaxed the atoms without spin, in a cell whose volume the potential had set, and HSE06 was run on the result. A gap lies between a cell's highest filled and lowest empty levels at Γ. The gap without tail states leaves about four orbitals per hundred atoms out of each band. The formation energy is from the elements' crystals, with no correction. The quench is many orders of magnitude faster than any real melt's, and the glass has no hydrogen or pores, so a deposited film may be denser or lighter. This composition may crystallise or unmix when it is really melted. In tests r²SCAN-D3 lowered the potential's resting cells by 20 to 75 meV/atom, so the potential's structures are approximate.", "check_against_measurements": "None of these values has been checked against measurements.", "atoms_in_the_cell": {"Ge": 15, "Te": 64}, "shows_crystalline_order": false, "formation_energy_ev_per_atom": 0.082, "r2scan_gap_ev": 0.431, "r2scan_gap_without_tail_states_ev": 0.896, "hse06_gap_ev": 0.624, "hse06_gap_without_tail_states_ev": 1.22, "relaxation": {"converged": true, "steps": 25, "energy_change_ev": -3.376, "largest_force_left_ev_per_angstrom": 0.039}, "structure_from_the_learned_potential": {"cubic_cell_side_angstrom": 14.163, "positions_angstrom": {"Ge": [[10.096, 6.831, 6.809], [1.448, 10.303, 3.986], [2.714, 9.212, 11.688], [7.709, 1.687, 0.078], [11.438, 7.292, 3.085], [6.293, 7.169, 6.264], [4.338, 12.313, 3.12], [8.148, 13.062, 2.651], [10.117, 12.522, 13.958], [2.631, 6.965, 8.09], [6.707, 10.922, 0.248], [12.8, 2.687, 10.802], [5.901, 9.609, 9.467], [2.126, 3.086, 7.785], [3.461, 8.947, 1.299]], "Te": [[13.028, 10.492, 4.225], [9.184, 3.159, 12.484], [0.857, 5.159, 8.84], [10.157, 2.17, 8.003], [4.84, 3.814, 12.291], [5.992, 9.691, 6.859], [6.872, 3.689, 1.783], [8.087, 12.902, 5.284], [9.128, 10.781, 1.706], [1.671, 0.591, 11.459], [0.233, 0.983, 0.826], [2.467, 11.132, 6.256], [8.286, 9.364, 10.551], [4.015, 11.291, 12.68], [4.634, 3.857, 7.795], [7.579, 2.413, 5.735], [9.018, 3.636, 3.566], [1.74, 7.757, 13.573], [8.952, 0.1, 9.503], [6.922, 8.327, 13.342], [7.887, 12.624, 12.521], [2.855, 4.39, 1.968], [11.944, 0.643, 4.438], [5.821, 13.59, 1.382], [12.688, 9.217, 1.818], [7.272, 5.004, 11.772], [7.903, 5.956, 7.927], [5.611, 10.067, 3.153], [13.957, 11.146, 12.974], [11.377, 4.874, 10.393], [4.307, 7.558, 10.24], [1.016, 3.248, 11.813], [13.275, 6.246, 4.653], [2.079, 0.569, 8.724], [5.372, 1.924, 4.065], [1.054, 8.992, 7.428], [7.305, 7.057, 3.838], [9.731, 10.385, 8.324], [10.284, 5.734, 1.317], [12.934, 6.438, 12.077], [1.261, 2.952, 5.297], [10.759, 12.711, 5.955], [0.722, 10.329, 10.435], [2.046, 11.863, 1.944], [11.369, 10.622, 12.076], [5.189, 6.877, 0.757], [11.468, 4.709, 6.062], [12.868, 1.519, 8.437], [12.988, 2.931, 2.168], [5.478, 1.201, 11.655], [0.327, 5.093, 1.096], [9.781, 0.696, 1.615], [11.779, 13.047, 10.357], [3.896, 5.935, 5.902], [4.222, 13.733, 5.321], [10.793, 7.634, 13.372], [2.824, 1.605, 1.652], [11.55, 8.323, 8.392], [6.465, 1.514, 9.05], [0.43, 0.321, 5.241], [4.893, 11.934, 10.133], [11.727, 0.818, 12.376], [9.594, 8.498, 4.705], [2.194, 7.873, 3.432]]}}, "structure_relaxed_by_dft": {"cubic_cell_side_angstrom": 14.163, "positions_angstrom": {"Ge": [[10.157, 6.854, 6.782], [1.478, 10.38, 3.923], [2.644, 9.222, 11.575], [7.975, 1.394, 0.102], [11.553, 7.184, 3.074], [6.395, 7.297, 5.87], [4.476, 12.547, 3.379], [8.12, 13.278, 2.91], [10.387, 12.578, 0.205], [2.807, 7.133, 7.882], [6.748, 10.875, 0.66], [12.72, 2.461, 10.525], [6.039, 9.422, 9.136], [1.869, 2.795, 8.396], [3.477, 9.046, 1.239]], "Te": [[13.084, 10.485, 4.141], [9.197, 2.837, 12.348], [0.907, 5.548, 8.575], [9.861, 2.277, 8.301], [4.868, 3.807, 12.403], [6.176, 9.832, 6.481], [7.17, 3.718, 1.693], [8.039, 13.459, 5.519], [9.08, 10.96, 2.097], [1.383, 0.169, 11.29], [0.14, 0.756, 0.867], [2.408, 11.174, 6.242], [8.203, 9.565, 10.702], [4.327, 11.112, 12.28], [4.493, 3.334, 8.486], [7.261, 2.938, 5.742], [9.13, 4.016, 3.729], [1.837, 7.799, 13.53], [8.861, 14.096, 9.498], [7.22, 8.182, 13.996], [8.058, 12.894, 13.035], [2.123, 4.279, 2.426], [12.26, 0.751, 4.964], [5.861, 13.839, 1.539], [12.584, 9.137, 1.702], [7.403, 4.991, 12.189], [7.853, 6.148, 7.729], [5.624, 10.197, 3.434], [13.706, 11.268, 12.796], [11.512, 4.788, 10.261], [4.257, 7.575, 10.098], [1.154, 2.898, 11.173], [13.341, 6.216, 4.714], [1.321, 0.004, 8.47], [5.581, 2.428, 3.661], [1.092, 8.989, 7.281], [7.213, 7.315, 3.337], [9.754, 10.293, 8.513], [10.471, 5.475, 1.471], [13.379, 6.422, 11.585], [1.276, 3.068, 5.746], [10.717, 12.672, 5.351], [0.635, 10.426, 10.358], [2.177, 12.196, 2.179], [11.224, 10.165, 12.214], [5.151, 6.876, 1.133], [11.421, 4.69, 5.993], [12.593, 1.338, 8.099], [12.706, 3.039, 1.219], [5.354, 1.21, 12.118], [0.344, 4.93, 0.323], [9.934, 0.704, 1.879], [11.229, 13.063, 10.454], [4.191, 5.909, 6.054], [4.294, 14.037, 5.515], [11.428, 7.576, 13.274], [2.68, 1.822, 1.379], [11.552, 8.23, 8.496], [5.347, 0.904, 9.233], [1.302, 0.413, 5.181], [4.654, 11.619, 9.605], [11.705, 0.799, 12.433], [9.766, 8.399, 4.692], [2.167, 7.953, 3.293]]}}, "run_times": ["a learned potential's quench at 0.5 K/ps in LAMMPS, 4 melts to a run, 4 runs (400 atoms): 6,352 to 6,615 s each on 4 vCPUs (AMD EPYC).", "a learned potential's quench of 6 small cells in LAMMPS (79 atoms): 162 s on 4 vCPUs (AMD EPYC).", "r²SCAN-D3 relaxation, 6 runs (79 atoms): 413 to 741 s each on 16 vCPUs (Intel Xeon).", "r²SCAN-D3 single point, 6 runs (79 atoms): 15 to 34 s each on 16 vCPUs (Intel Xeon).", "HSE06 single point, 6 runs (79 atoms): 38 to 116 s each on 16 vCPUs (AMD EPYC, Intel Xeon)."]}